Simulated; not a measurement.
{"series": "Wet etching by H₃O⁺ (hydrolysis), with 3 further water molecules: SiR with three bridges to the cage Si₄O₆", "what_changes": "the group R on the centre", "about": "These values are gathered from the members' own records, and the series may have further members that aren't given here. A pair of members is compared in the methods that have both. The methods disagree on it if two put it in opposite orders, each by more than any stated margin, and it's otherwise too close to tell if one is within that margin. Signs are counted likewise. A percentage is null where the mean size is within the margin. Agreement between methods doesn't show that they're right.", "quantities": [{"quantity": "the free-energy barrier at 25 °C, in kJ/mol, as the largest rise from the separate reactants, their complex or an intermediate", "methods_and_checks": ["Each cluster is a free molecule, whose name gives the bond that breaks after a dash, or as atoms 1 and 2 of its SMILES, and one step's rate isn't a film's etch rate. The functionals' values are def2-TZVPD single points by PySCF 2.15.1, in SMD water unless another continuum is named, on B3LYP-D4's structures, which a learned potential proposed, and with B3LYP-D4's vibrations. Any CCSD(T) is Psi4 1.11's DLPNO, with MP2's correction to the basis limit and ωB97M-V's solvation. The separate reactants are the cluster alone, and the etchant with its waters, each at 1 mol/L but for water, which is pure. Every method's barrier is along the path whose top is the lowest found by ωB97M-V, though it may start from a minimum beside that path, and every method's highest free energy is on that same path, which needn't be the lowest by the other methods. These calculations missed their check against measurements. ωB97M-V's barriers are 13 kJ/mol (17%) off on average for molecules in water, and order 49 of 53 clearly different pairs rightly, but its differences are about as far off as the measured ones are large. Against films' etch rates it's 27 kJ/mol (30%) off for Si, Ge and their compounds, and 44 (54%) too low for metals' oxides. It orders only 24 of 35 clear pairs of films rightly, and wrongly makes nitride faster than silica in dilute HF, and Ge slower than Si in H₂O₂.", "H₃O⁺ has to stay beside the bond, and one of its own few waters attacks, so its barrier is probably higher than in a bath. ", "Water's own path also runs in such a bath, so a barrier above water's doesn't mean that this etchant slows the step."], "members": [{"member": "Si(OH)–O at a corner of the cage Si₄O₆, whose other corners bear H", "note": "Associative.", "PBE0-D3(BJ)": 68.6, "r²SCAN-D4": 66.5, "LC-ωPBE-D3(BJ)": 72.1, "ωB97M-V in C-PCM": 74.6}, {"member": "SiF–O at a corner of the cage Si₄O₆, whose other corners bear H", "note": "Associative.", "r²SCAN-D4": 59.7, "LC-ωPBE-D3(BJ)": 64.3, "ωB97M-V in C-PCM": 72.4}, {"member": "SiH–O at a corner of the cage Si₄O₆, whose other corners bear H", "note": "Associative.", "PBE0-D3(BJ)": 64.0, "r²SCAN-D4": 62.0, "LC-ωPBE-D3(BJ)": 65.4, "ωB97M-V in C-PCM": 72.6}, {"member": "Si(CH₃)–O at a corner of the cage Si₄O₆, whose other corners bear H", "note": "Direct.", "PBE0-D3(BJ)": 77.0, "r²SCAN-D4": 73.9, "LC-ωPBE-D3(BJ)": 76.6, "ωB97M-V in C-PCM": 79.7}]}, {"quantity": "the path's highest free energy above the separate reactants at 25 °C, in kJ/mol", "methods_and_checks": ["Each cluster is a free molecule, whose name gives the bond that breaks after a dash, or as atoms 1 and 2 of its SMILES, and one step's rate isn't a film's etch rate. The functionals' values are def2-TZVPD single points by PySCF 2.15.1, in SMD water unless another continuum is named, on B3LYP-D4's structures, which a learned potential proposed, and with B3LYP-D4's vibrations. Any CCSD(T) is Psi4 1.11's DLPNO, with MP2's correction to the basis limit and ωB97M-V's solvation. The separate reactants are the cluster alone, and the etchant with its waters, each at 1 mol/L but for water, which is pure. Every method's barrier is along the path whose top is the lowest found by ωB97M-V, though it may start from a minimum beside that path, and every method's highest free energy is on that same path, which needn't be the lowest by the other methods. These calculations missed their check against measurements. ωB97M-V's barriers are 13 kJ/mol (17%) off on average for molecules in water, and order 49 of 53 clearly different pairs rightly, but its differences are about as far off as the measured ones are large. Against films' etch rates it's 27 kJ/mol (30%) off for Si, Ge and their compounds, and 44 (54%) too low for metals' oxides. It orders only 24 of 35 clear pairs of films rightly, and wrongly makes nitride faster than silica in dilute HF, and Ge slower than Si in H₂O₂.", "H₃O⁺ has to stay beside the bond, and one of its own few waters attacks, so its barrier is probably higher than in a bath. ", "Water's own path also runs in such a bath, so a barrier above water's doesn't mean that this etchant slows the step."], "members": [{"member": "Si(OH)–O at a corner of the cage Si₄O₆, whose other corners bear H", "PBE0-D3(BJ)": 68.6, "r²SCAN-D4": 66.5, "LC-ωPBE-D3(BJ)": 72.1, "ωB97M-V in C-PCM": 74.6}, {"member": "SiF–O at a corner of the cage Si₄O₆, whose other corners bear H", "r²SCAN-D4": 59.7, "LC-ωPBE-D3(BJ)": 64.3, "ωB97M-V in C-PCM": 72.4}, {"member": "SiH–O at a corner of the cage Si₄O₆, whose other corners bear H", "PBE0-D3(BJ)": 64.0, "r²SCAN-D4": 62.0, "LC-ωPBE-D3(BJ)": 65.4, "ωB97M-V in C-PCM": 72.6}, {"member": "Si(CH₃)–O at a corner of the cage Si₄O₆, whose other corners bear H", "PBE0-D3(BJ)": 77.0, "r²SCAN-D4": 73.9, "LC-ωPBE-D3(BJ)": 76.6, "ωB97M-V in C-PCM": 79.7}]}]}